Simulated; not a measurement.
{"material": "Amm2 BaTiO₃(010) on Pnma ThS₂(011)", "family": "junctions of semiconductors and insulators", "design": {"substrate": "ThS2", "film": "BaTiO3 Amm2", "fit": 1}, "method": "One abrupt interface between two stoichiometric slabs in vacuum, at 0 K, with the film strained to the substrate. Indices are on the axes of each space group's standard setting. Each crystal was relaxed beforehand in r²SCAN+rVV10 in VASP. The learned potential PET-MAD ranked its faces and endings, and with D3 chose the arrangement, and but for magnetic metals and some other magnets set the film's thinning and inner displacements and each slab's far face, which DFT holds as they are. r²SCAN+rVV10 in our DFT code (PAW, 480 eV, dipole correction) relaxed up to 6 Å on each side of the interface, and the same atoms of each slab alone, for up to three pairs of endings. The values are those of the pair with the highest work of separation less the cost of its two cuts, which is the potential's less what the bare slabs gain in DFT. Band edges are those of the unstrained bulk crystals in HSE06, plus any spin–orbit shift from r²SCAN in VASP, lined up by the atoms' potentials in each slab's middle, and followed to the interface along any field there.", "check_against_measurements": {"summary": "The valence offsets were compared with published measurements on 103 pairs, whatever face was measured, and the conduction offsets on 40, many of them derived from measured gaps. They were 0.91 and 0.93 eV off (root mean square). Half of the valence offsets were within 0.38 eV, but 19 missed by over 1 eV, and the worst by 3.9 eV. Sorted afterwards, those with a face that is said to be made neutral by a partly filled plane, or with a warning of a field, did no better than predicting no change, and those with a gap of over 6 eV were about 1.2 eV off. The work and the dipole are unchecked. About a fifth of the library was added after this comparison: most of its magnets, ordered alloys and semimetals, every crystal of over 24 atoms, and those with Pr, Nd or a noble gas.", "properties": {"valence offset": {"bar": "missed, with a mean error in a change of 0.92 eV, against a bar of 0.35 and 1.76 for predicting no change", "least_change_taken_as_resolved": "0.95 eV"}, "conduction offset": {"bar": "missed, with a mean error in a change of 0.70 eV, against a bar of 0.35 and 1.42 for predicting no change", "least_change_taken_as_resolved": "0.95 eV"}}}, "warnings": ["Nothing tests how far the two crystals would react in time, or whether this interface could be grown. Other faces, endings or oxygen contents can give very different values."], "caution": "Some of these results are doubtful; see the notes after them.", "substrate": {"formula": "ThS2", "space_group": "Pnma", "lattice_lengths_A": [7.269, 4.285, 8.624], "face": "(011)", "cells_in_the_ending": 1, "outer_planes_before_relaxing": "S₂, Th₂S₂ at 1.0 Å, Th₂S₂ at 2.2 Å", "on_the_relaxed_bare_face": "each element's outermost atom lies at a depth of 0.0 Å for S and 1.1 Å for Th", "hse06_gap_eV": 1.65, "r2scan_rvv10_gap_without_spin_orbit_coupling_eV": 1.3, "spin_orbit_coupling_included": true, "bare_ionisation_energy_eV": 6.1, "bare_electron_affinity_eV": 4.45}, "film": {"formula": "BaTiO3", "space_group": "Amm2", "lattice_lengths_A": [3.972, 5.668, 5.683], "face": "(010)", "cells_in_the_ending": 1, "outer_planes_before_relaxing": "O, BaTiO at 1.4 Å, O₂ at 2.8 Å (the cut goes through a plane of O₂, and leaves it partly filled, with O)", "on_the_relaxed_bare_face": "each element's outermost atom lies at a depth of 0.0 Å for O, 1.0 Å for Ba and 1.2 Å for Ti", "note": "The lattice lengths are the unstrained crystal's, and the bare levels the strained film's.", "hse06_gap_eV": 3.52, "r2scan_rvv10_gap_without_spin_orbit_coupling_eV": 2.44, "spin_orbit_coupling_included": true, "bare_ionisation_energy_eV": 6.93, "bare_electron_affinity_eV": 3.42}, "fit": "3 cells of BaTiO₃(010) on 1 of ThS₂(011), with [10-1] along [100], in 70.0 Å² and 177 atoms; the film is strained by +4.9% and −1.5% in the plane and +0.1% along its normal", "values": {"valence_offset_eV": -2.17, "conduction_offset_eV": -0.31, "work_of_separation_J_per_m2": 1.45, "shortest_distance_across_A": 2.14, "interface_dipole_eV": -1.34, "alignment": "staggered (type II), with the lower conduction edge in BaTiO₃ and the higher valence edge in ThS₂"}, "standard_errors": {}, "definitions": {"valence_offset_eV": "The film's valence edge less the substrate's.", "conduction_offset_eV": "The film's conduction edge less the substrate's.", "work_of_separation_J_per_m2": "The energy to part the interface into two relaxed slabs, with the film still strained.", "shortest_distance_across_A": "The shortest distance between an atom of the substrate and one of the film.", "interface_dipole_eV": "How far joining raises the film's levels against the substrate's, from where a common vacuum level puts them."}, "search": ["the learned potential PET-MAD, with D3's dispersion, relaxed 32 placings, and has a work of separation of 1.61 J/m² for this one", "ThS₂ ends, before relaxing and in one cell of its face, in S₂, Th₂S₂ at 1.0 Å, Th₂S₂ at 2.2 Å", "BaTiO₃ ends, before relaxing and in one cell of its face, in O, BaTiO at 1.4 Å, O₂ at 2.8 Å (the cut goes through a plane of O₂, and leaves it partly filled, with O)"], "other_endings": [], "bonding": "shortest distance across 2.14 Å (O–Th, the film's atom first); contacts within 1.17 times their covalent radii and 0.7 Å of both atoms' shortest: O–Th 4.3 per nm² at 2.14–2.51 Å, Ti–S 4.3 per nm² at 2.60–3.06 Å, Ba–S 7.1 per nm² at 2.95–3.46 Å", "structure": {"cell_A": [[7.269, 0.0, 0.0], [0.0, 9.63, 0.0], [0.0, 0.0, 56.0]], "symbols": "S S S S Th Th Th Th S S S S S S S S Th Th Th Th S S S S S S S S Th Th Th Th S S S S S S S S Th Th Th Th S S S S S S S S Th Th Th Th S S S S S S S S Th Th Th Th S S S S O Ba Ti O O O Ba Ti O O O Ba Ti O O O Ba Ti O O O Ba Ti O O O Ba Ti O O O Ba Ti O O O Ba Ti O O O Ba Ti O O O Ba Ti O O O Ba Ti O O O Ba Ti O O O Ba Ti O O O Ba Ti O O O Ba Ti O O O Ba Ti O O O Ba Ti O O O Ba Ti O O O Ba Ti O O O Ba Ti O O O Ba Ti O O", "substrate_atoms": 72, "positions_from_the_learned_potential_A": [[3.07, 9.54, 6.86], [0.56, 4.73, 6.86], [4.8, 2.71, 7.34], [6.1, 7.53, 7.34], [1.59, 7.39, 7.97], [2.05, 2.58, 7.97], [5.2, 0.22, 8.68], [5.7, 5.04, 8.68], [2.89, 5.04, 8.9], [0.75, 0.23, 8.9], [3.65, 7.98, 10.0], [7.25, 3.16, 10.0], [3.37, 1.86, 10.47], [0.26, 6.67, 10.47], [4.74, 4.83, 11.39], [6.17, 0.01, 11.39], [1.71, 9.29, 11.62], [1.93, 4.47, 11.63], [5.46, 2.44, 12.59], [5.45, 7.26, 12.59], [2.62, 6.88, 12.77], [1.02, 2.07, 12.77], [3.84, 0.25, 13.68], [7.06, 5.06, 13.68], [3.43, 3.76, 14.32], [0.21, 8.57, 14.32], [4.65, 6.75, 15.23], [6.25, 1.94, 15.23], [1.81, 1.56, 15.41], [1.82, 6.38, 15.41], [5.46, 4.35, 16.42], [5.45, 9.16, 16.42], [2.62, 8.79, 16.61], [1.02, 3.97, 16.61], [3.84, 2.15, 17.51], [7.06, 6.97, 17.51], [3.43, 5.66, 18.16], [0.21, 0.85, 18.16], [4.65, 8.66, 19.07], [6.25, 3.85, 19.07], [1.81, 3.47, 19.25], [1.82, 8.29, 19.25], [5.46, 6.25, 20.26], [5.45, 1.44, 20.26], [2.62, 1.07, 20.45], [1.02, 5.88, 20.45], [3.84, 4.06, 21.35], [7.06, 8.88, 21.35], [3.43, 7.57, 22.0], [0.21, 2.76, 22.0], [4.65, 0.94, 22.9], [6.25, 5.75, 22.9], [1.81, 5.38, 23.09], [1.82, 0.56, 23.09], [5.47, 8.16, 24.07], [5.43, 3.36, 24.01], [2.62, 2.98, 24.13], [1.03, 7.78, 24.33], [3.79, 5.89, 25.28], [7.06, 1.16, 25.09], [3.43, 9.44, 25.66], [0.24, 4.71, 25.79], [4.57, 2.77, 26.58], [6.32, 7.62, 26.76], [1.77, 7.32, 27.15], [1.8, 2.55, 26.73], [5.7, 0.5, 27.67], [5.29, 5.19, 27.77], [2.89, 4.18, 28.89], [1.24, 0.25, 28.1], [3.86, 7.93, 28.66], [7.03, 2.91, 28.64], [2.97, 3.78, 49.14], [0.56, 4.61, 48.08], [3.93, 4.56, 47.91], [3.13, 6.3, 47.99], [3.05, 3.87, 46.49], [5.57, 5.5, 46.63], [2.94, 6.27, 45.13], [6.45, 6.25, 45.19], [0.64, 4.63, 45.19], [5.5, 5.48, 43.77], [3.08, 3.87, 43.73], [0.5, 4.64, 42.33], [4.03, 4.62, 42.33], [3.07, 6.24, 42.33], [3.08, 3.87, 40.94], [5.51, 5.48, 40.89], [2.93, 6.24, 39.5], [6.46, 6.23, 39.5], [0.65, 4.63, 39.5], [5.5, 5.48, 38.1], [3.08, 3.87, 38.06], [0.5, 4.64, 36.66], [4.03, 4.62, 36.66], [3.07, 6.24, 36.66], [3.08, 3.87, 35.25], [5.52, 5.47, 35.24], [2.93, 6.27, 33.86], [6.49, 6.25, 33.9], [0.65, 4.63, 33.8], [5.45, 5.43, 32.53], [3.0, 3.83, 32.31], [0.58, 4.73, 30.95], [4.19, 4.81, 31.15], [3.15, 6.27, 31.18], [5.52, 5.46, 29.87], [5.4, 0.57, 49.14], [2.98, 1.4, 48.08], [6.35, 1.35, 47.91], [5.55, 3.09, 47.99], [5.48, 0.66, 46.49], [0.72, 2.29, 46.63], [5.36, 3.06, 45.13], [1.61, 3.04, 45.19], [3.06, 1.42, 45.19], [0.66, 2.27, 43.77], [5.51, 0.66, 43.73], [2.93, 1.43, 42.33], [6.46, 1.41, 42.33], [5.49, 3.03, 42.33], [5.5, 0.66, 40.94], [0.66, 2.27, 40.89], [5.35, 3.03, 39.5], [1.61, 3.02, 39.5], [3.07, 1.42, 39.5], [0.66, 2.27, 38.1], [5.51, 0.66, 38.06], [2.93, 1.43, 36.66], [6.46, 1.41, 36.66], [5.49, 3.03, 36.66], [5.49, 0.65, 35.29], [0.67, 2.26, 35.12], [5.33, 3.05, 33.9], [1.63, 3.06, 33.75], [3.06, 1.42, 33.76], [0.65, 2.29, 32.28], [5.57, 0.66, 32.5], [2.92, 1.45, 30.85], [6.4, 1.55, 31.14], [5.37, 3.0, 31.19], [5.44, 0.59, 29.83], [0.55, 6.99, 49.14], [5.4, 7.82, 48.08], [1.5, 7.77, 47.91], [0.7, 9.51, 47.99], [0.63, 7.08, 46.49], [3.14, 8.71, 46.63], [0.52, 9.48, 45.13], [4.03, 9.46, 45.19], [5.49, 7.84, 45.19], [3.08, 8.69, 43.77], [0.66, 7.08, 43.73], [5.35, 7.85, 42.33], [1.61, 7.83, 42.33], [0.65, 9.45, 42.33], [0.66, 7.08, 40.94], [3.08, 8.69, 40.89], [0.5, 9.45, 39.5], [4.03, 9.44, 39.5], [5.49, 7.84, 39.5], [3.08, 8.69, 38.1], [0.66, 7.08, 38.06], [5.35, 7.85, 36.66], [1.61, 7.83, 36.66], [0.65, 9.45, 36.66], [0.64, 7.05, 35.26], [3.07, 8.68, 35.15], [0.55, 9.46, 33.82], [4.05, 9.49, 33.77], [5.55, 7.82, 33.84], [3.21, 8.72, 32.33], [0.67, 7.04, 32.31], [5.58, 7.87, 31.06], [1.69, 7.81, 30.95], [0.8, 9.41, 31.05], [0.97, 7.05, 29.45]], "relaxed_positions_A": [[3.07, 9.54, 6.86], [0.56, 4.73, 6.86], [4.8, 2.71, 7.34], [6.1, 7.53, 7.34], [1.59, 7.39, 7.97], [2.05, 2.58, 7.97], [5.2, 0.22, 8.68], [5.7, 5.04, 8.68], [2.89, 5.04, 8.9], [0.75, 0.23, 8.9], [3.65, 7.98, 10.0], [7.25, 3.16, 10.0], [3.37, 1.86, 10.47], [0.26, 6.67, 10.47], [4.74, 4.83, 11.39], [6.17, 0.01, 11.39], [1.71, 9.29, 11.62], [1.93, 4.47, 11.63], [5.46, 2.44, 12.59], [5.45, 7.26, 12.59], [2.62, 6.88, 12.77], [1.02, 2.07, 12.77], [3.84, 0.25, 13.68], [7.06, 5.06, 13.68], [3.43, 3.76, 14.32], [0.21, 8.57, 14.32], [4.65, 6.75, 15.23], [6.25, 1.94, 15.23], [1.81, 1.56, 15.41], [1.82, 6.38, 15.41], [5.46, 4.35, 16.42], [5.45, 9.16, 16.42], [2.62, 8.79, 16.61], [1.02, 3.97, 16.61], [3.84, 2.15, 17.51], [7.06, 6.97, 17.51], [3.43, 5.66, 18.16], [0.21, 0.85, 18.16], [4.65, 8.66, 19.07], [6.25, 3.85, 19.07], [1.81, 3.47, 19.25], [1.82, 8.29, 19.25], [5.46, 6.25, 20.26], [5.45, 1.44, 20.26], [2.62, 1.07, 20.45], [1.02, 5.88, 20.45], [3.84, 4.06, 21.35], [7.06, 8.88, 21.35], [3.43, 7.57, 22.0], [0.21, 2.76, 22.0], [4.65, 0.94, 22.9], [6.25, 5.75, 22.9], [1.81, 5.38, 23.09], [1.82, 0.56, 23.09], [5.45, 8.15, 24.11], [5.43, 3.35, 24.02], [2.61, 2.99, 24.17], [1.01, 7.79, 24.33], [3.8, 5.92, 25.31], [7.06, 1.18, 25.13], [3.42, 9.45, 25.7], [0.26, 4.74, 25.85], [4.55, 2.81, 26.61], [6.3, 7.65, 26.81], [1.78, 7.41, 27.14], [1.77, 2.56, 26.79], [5.65, 0.52, 27.72], [5.31, 5.19, 27.83], [2.94, 4.12, 29.02], [1.18, 0.28, 28.16], [3.82, 7.97, 28.77], [6.99, 2.95, 28.71], [3.02, 3.8, 49.18], [0.6, 4.63, 48.12], [3.97, 4.57, 47.96], [3.17, 6.32, 48.03], [3.1, 3.89, 46.53], [5.61, 5.52, 46.68], [2.98, 6.29, 45.17], [6.5, 6.27, 45.24], [0.68, 4.65, 45.23], [5.55, 5.5, 43.82], [3.13, 3.89, 43.77], [0.55, 4.65, 42.38], [4.08, 4.64, 42.38], [3.11, 6.25, 42.38], [3.12, 3.89, 40.98], [5.55, 5.5, 40.94], [2.97, 6.26, 39.54], [6.5, 6.24, 39.54], [0.69, 4.65, 39.54], [5.55, 5.5, 38.15], [3.13, 3.89, 38.1], [0.55, 4.65, 36.71], [4.08, 4.64, 36.71], [3.11, 6.25, 36.71], [3.12, 3.88, 35.32], [5.56, 5.48, 35.31], [2.95, 6.28, 33.91], [6.52, 6.25, 33.94], [0.68, 4.64, 33.87], [5.47, 5.44, 32.59], [3.02, 3.83, 32.41], [0.59, 4.74, 31.01], [4.19, 4.81, 31.19], [3.15, 6.27, 31.26], [5.52, 5.47, 29.94], [5.44, 0.59, 49.18], [3.02, 1.42, 48.12], [6.39, 1.36, 47.96], [5.59, 3.11, 48.03], [5.52, 0.68, 46.53], [0.76, 2.31, 46.68], [5.4, 3.08, 45.17], [1.65, 3.06, 45.24], [3.11, 1.44, 45.23], [0.7, 2.29, 43.82], [5.55, 0.68, 43.77], [2.97, 1.44, 42.38], [6.5, 1.43, 42.38], [5.53, 3.04, 42.38], [5.55, 0.68, 40.98], [0.7, 2.29, 40.94], [5.39, 3.05, 39.54], [1.65, 3.03, 39.54], [3.11, 1.44, 39.54], [0.7, 2.29, 38.15], [5.55, 0.68, 38.1], [2.97, 1.44, 36.71], [6.5, 1.43, 36.71], [5.53, 3.04, 36.71], [5.53, 0.66, 35.35], [0.7, 2.26, 35.19], [5.36, 3.06, 33.95], [1.66, 3.07, 33.79], [3.09, 1.43, 33.82], [0.67, 2.3, 32.34], [5.59, 0.66, 32.57], [2.93, 1.44, 30.91], [6.4, 1.56, 31.19], [5.39, 3.01, 31.27], [5.44, 0.62, 29.9], [0.59, 7.01, 49.18], [5.44, 7.84, 48.12], [1.55, 7.78, 47.96], [0.74, 9.53, 48.03], [0.67, 7.1, 46.53], [3.19, 8.73, 46.68], [0.56, 9.5, 45.17], [4.07, 9.48, 45.24], [5.53, 7.86, 45.23], [3.12, 8.71, 43.82], [0.7, 7.1, 43.77], [5.39, 7.86, 42.38], [1.65, 7.85, 42.38], [0.69, 9.46, 42.38], [0.7, 7.1, 40.98], [3.13, 8.71, 40.94], [0.55, 9.47, 39.54], [4.08, 9.45, 39.54], [5.53, 7.86, 39.54], [3.12, 8.71, 38.15], [0.7, 7.1, 38.1], [5.39, 7.86, 36.71], [1.65, 7.85, 36.71], [0.69, 9.46, 36.71], [0.69, 7.07, 35.32], [3.1, 8.69, 35.23], [0.59, 9.47, 33.86], [4.08, 9.49, 33.83], [5.58, 7.84, 33.91], [3.24, 8.72, 32.39], [0.69, 7.04, 32.37], [5.61, 7.88, 31.11], [1.71, 7.81, 30.99], [0.82, 9.41, 31.12], [0.98, 7.04, 29.5]], "largest_force_eV_per_A": 0.07}, "notes_on_the_results": {"warnings": ["In the slab of BaTiO₃, the elements' potentials have shifted from the bulk's by amounts that differ by 0.45 eV, and their mean places its edges.", "BaTiO₃'s bare levels, and so the dipole, are those of its partly filled plane, and may be far from a real surface's. So may the line-up, where the crystals hardly bond.", "The joined cell has rearranged, moving an atom of S in ThS₂ by 1.2 Å and an atom of O in BaTiO₃ by 2.9 Å, and another search could end elsewhere."]}, "run_times": ["structure search with the learned potential PET-MAD and D3 (177 atoms): 338 s on 16 vCPUs (AMD EPYC).", "r²SCAN+rVV10 potentials and edges of a bulk crystal in our DFT code, 2 runs (5 to 12 atoms): 7 to 17 s each on 16 vCPUs (AMD EPYC, Intel Xeon).", "HSE06 band edges of a bulk crystal in our DFT code, 2 runs (5 to 12 atoms): 9 to 19 s each on 16 vCPUs (AMD EPYC, Intel Xeon).", "r²SCAN+rVV10 relaxation of a slab in our DFT code, 3 runs (72 to 177 atoms): 49 to 604 s each on 16 vCPUs (AMD EPYC, Intel Xeon).", "r²SCAN+rVV10 single point of a slab in our DFT code, 3 runs (72 to 177 atoms): 41 to 225 s each on 16 vCPUs (AMD EPYC)."]}